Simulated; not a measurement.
{"series": "Substitutional In at the 1/2⟨110⟩ edge dislocation in fcc elements", "what_changes": "the host", "about": "These values are gathered from the members' own records, and the series may have further members that aren't given here. A pair of members is compared in the methods that have both. The methods disagree on it if two put it in opposite orders, each by more than any stated margin, and it's otherwise too close to tell if one is within that margin. Signs are counted likewise. A percentage is null where the mean size is within the margin. Agreement between methods doesn't show that they're right.", "quantities": [{"quantity": "the binding energy at the best place found, in eV (positive for attraction)", "methods_and_checks": ["Plane-wave PAW DFT, on periodic arrays of dislocations 1 to 4 nm apart. PBEsol relaxed the structures, or RPBE those of Fe, Co and Ni, and the other methods are single points. This kind of calculation narrowly missed its check against measurements. r²SCAN gave 9 of 13 bindings within a factor of 1.5 (median error 18%), while H in Al, N in Fe, O in Ta and Ag in Al were 36 to 70% too weak. Differences between like cases had 13 of 16 signs right, but a median error of 53%, where 50% was allowed. That covers only the hosts Al, Fe, Ni, Cu, Ag, Ta and W."], "members": [{"member": "Al", "PBEsol": 0.36, "r²SCAN": 0.43, "RPBE": 0.41}, {"member": "Ni", "RPBE": 0.6}, {"member": "Cu"}, {"member": "Rh"}, {"member": "Pd", "RPBE": 0.14}, {"member": "Ag", "PBEsol": 0.11, "r²SCAN": 0.12, "RPBE": 0.11}, {"member": "Ir"}, {"member": "Pt", "PBEsol": 0.5}, {"member": "Au"}]}]}